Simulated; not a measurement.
{"series": "Diffusion of Th along interfaces of Ir (fcc)", "what_changes": "the liner or cap", "about": "These values are gathered from the members' own records, and the series may have further members that aren't given here. A pair of members is compared in the methods that have both. The methods disagree on it if two put it in opposite orders, each by more than any stated margin, and it's otherwise too close to tell if one is within that margin. Signs are counted likewise. A percentage is null where the mean size is within the margin. Agreement between methods doesn't show that they're right.", "quantities": [{"quantity": "activation energy in the easiest direction, in eV", "methods_and_checks": [{"for": ["coherent interface of Ir(111) with Ru(0001)", "coincidence interface of Ir(111) with Al-terminated α-Al2O3(0001)", "coincidence interface of Ir(111) with N-terminated TiN(111)", "coincidence interface of Ir(111) with N-terminated WC-type TaN(0001)", "coincidence interface of Ir(111) with N-terminated wurtzite AlN(000-1)", "coincidence interface of Ir(111) with O-terminated α-quartz SiO2(0001)", "coincidence interface of Ir(111) with Si-terminated 3C-SiC(111)", "coincidence interface of Ir(111) with Ta-terminated WC-type TaN(0001)", "coincidence interface of Ir(111) with Ti-terminated TiN(111)", "coincidence interface of Ir(111) with TiN(001)", "coincidence interface of Ir(111) with bcc Ta(110)", "coincidence interface of Ir(111) with β-Si3N4(0001)"], "about": "r²SCAN forms and saddles in the DFT code, from a learned potential's search, with the other methods as single points on those structures, scaled to their own lattices. They're at 0 K, with one defect in a small periodic cell. Each activation energy counts from the lowest state in its own cell, so an interface that binds the mover can have a higher one than the crystal and still carry more. H, B, C, N and O were made to travel only as interstitials. Guests weren't tried inside the liner or cap. This sort missed its lab check, of activation energies along wires' interfaces. Differences between liners or caps were off by 0.39 eV, or 128% of their measured size. Real liners and caps are often amorphous, and ours are crystals."}, {"for": ["coincidence interface of Ir(111) with two sheets of graphene"], "about": "r²SCAN+rVV10 forms and saddles in the DFT code, from a learned potential's search, with the other methods as single points on those structures, scaled to their own lattices. They're at 0 K, with one defect in a small periodic cell. Each activation energy counts from the lowest state in its own cell, so an interface that binds the mover can have a higher one than the crystal and still carry more. H, B, C, N and O were made to travel only as interstitials. Guests weren't tried inside the liner or cap. This sort missed its lab check, of activation energies along wires' interfaces. Differences between liners or caps were off by 0.39 eV, or 128% of their measured size. Real liners and caps are often amorphous, and ours are crystals."}], "members": [{"member": "coherent interface of Ir(111) with Ru(0001)", "r²SCAN": 3.05, "PBEsol": 3.45, "RPBE": 2.9}, {"member": "coincidence interface of Ir(111) with Al-terminated α-Al2O3(0001)", "r²SCAN": 2.87, "PBEsol": 3.18, "RPBE": 2.72}, {"member": "coincidence interface of Ir(111) with N-terminated TiN(111)", "r²SCAN": 3.55, "PBEsol": 3.06, "RPBE": 3.24}, {"member": "coincidence interface of Ir(111) with N-terminated WC-type TaN(0001)", "note": "For Th as an interstitial, or on a site beside an interstitial Ir atom, at the interface: its highest hop along [-101] moves 4 atoms at once, by 9.2 Å in all, in a cell only 10.9 Å wide, so its barrier may depend on that width.", "r²SCAN": 4.08, "PBEsol": 3.86, "RPBE": 3.81}, {"member": "coincidence interface of Ir(111) with N-terminated wurtzite AlN(000-1)", "note": "For Th as an interstitial, or on a site beside an interstitial Ir atom, at the interface: its highest hop along [-101] moves 5 atoms at once, by 9.6 Å in all, in a cell only 9.4 Å wide, so its barrier may depend on that width.", "r²SCAN": 3.13, "PBEsol": 2.74, "RPBE": 2.93}, {"member": "coincidence interface of Ir(111) with O-terminated α-quartz SiO2(0001)", "note": "For Th in place of Ir, with one Ir vacancy, at the interface: in its lowest form the two sides have sheared by 0.4 Å, which one defect couldn't do to a wide interface, so its energy depends on the cell's coverage. For Th as an interstitial, or on a site beside an interstitial Ir atom, at the interface: at its highest point in either direction the two sides have sheared by 0.4 Å, which one defect couldn't do to a wide interface, so that barrier may depend on the cell's width. For Th as an interstitial, or on a site beside an interstitial Ir atom, at the interface: the host can rebuild around it into a structure that is 1.71 eV lower in r²SCAN, at the relaxations' settings. That was set aside, so its forms here are only metastable, and a route through rebuilt ones might have a lower top. For Th as an interstitial, or on a site beside an interstitial Ir atom, at the interface: it probably lies lower just beyond the searched zone, so it may not stay at the interface.", "r²SCAN": 3.87, "PBEsol": 4.12, "RPBE": 3.86}, {"member": "coincidence interface of Ir(111) with Si-terminated 3C-SiC(111)", "r²SCAN": 3.62, "PBEsol": 4.25, "RPBE": 3.51}, {"member": "coincidence interface of Ir(111) with Ta-terminated WC-type TaN(0001)", "r²SCAN": 2.66, "PBEsol": 2.95, "RPBE": 2.51}, {"member": "coincidence interface of Ir(111) with Ti-terminated TiN(111)", "r²SCAN": 2.79, "PBEsol": 3.15, "RPBE": 2.65}, {"member": "coincidence interface of Ir(111) with TiN(001)", "r²SCAN": 3.25, "PBEsol": 3.32, "RPBE": 3.11}, {"member": "coincidence interface of Ir(111) with bcc Ta(110)", "note": "For Th in place of Ir, with one Ir vacancy, at the interface: its highest hop along [-101] moves 4 atoms at once, by 7.0 Å in all, in a cell only 8.2 Å wide, so its barrier may depend on that width.", "r²SCAN": 2.38, "PBEsol": 2.55, "RPBE": 2.14}, {"member": "coincidence interface of Ir(111) with two sheets of graphene", "note": "For Th on a site, at the interface: in RPBE+D4, the program warns that its dispersion energy at its lowest form may not compare with other structures'. For Th in place of Ir, with one Ir vacancy, at the interface: in RPBE+D4, the program warns that its dispersion energy at its lowest form may not compare with other structures'. For Th in place of Ir, with one Ir vacancy, at the interface: in RPBE+D4, the program warns that its dispersion energy at its highest point along [-101] may not compare with other structures'. For Th as an interstitial, or on a site beside an interstitial Ir atom, at the interface: in RPBE+D4, the program warns that its dispersion energy at its lowest form may not compare with other structures'.", "r²SCAN+rVV10": 3.51, "rev-vdW-DF2": 3.35, "RPBE+D4": 4.0}, {"member": "coincidence interface of Ir(111) with β-Si3N4(0001)", "note": "For Th in place of Ir, with one Ir vacancy, at the interface: the host can rebuild around it into a structure that is 0.39 eV lower in r²SCAN, at the relaxations' settings. That was set aside, so its forms here are only metastable, and a route through rebuilt ones might have a lower top.", "r²SCAN": 6.27, "PBEsol": 6.52, "RPBE": 5.58}], "agreement": {"margin": 0.05, "all methods": {"on_each_member's_sign": {"agree": 13, "disagree": 0}, "on_each_pair's_order": {"agree": 53, "disagree": 12, "too_close_to_tell": 1}}, "PBEsol against r²SCAN": {"on_each_member's_sign": {"agree": 12, "disagree": 0}, "on_each_pair's_order": {"agree": 53, "disagree": 12, "too_close_to_tell": 1}, "mean_difference": 0.136, "mean_absolute_difference_as_percent_of_the_mean_size": 9.2, "mean_absolute_difference_in_changes_between_members_as_percent_of_their_mean_size": 36.6}, "RPBE against r²SCAN": {"on_each_member's_sign": {"agree": 12, "disagree": 0}, "on_each_pair's_order": {"agree": 64, "disagree": 0, "too_close_to_tell": 2}, "mean_difference": -0.213, "mean_absolute_difference_as_percent_of_the_mean_size": 6.2, "mean_absolute_difference_in_changes_between_members_as_percent_of_their_mean_size": 15.8}}}, {"quantity": "segregation energy of the lowest state, in eV (negative where it's bound)", "methods_and_checks": [{"for": ["coherent interface of Ir(111) with Ru(0001)", "coincidence interface of Ir(111) with Al-terminated α-Al2O3(0001)", "coincidence interface of Ir(111) with N-terminated TiN(111)", "coincidence interface of Ir(111) with N-terminated WC-type TaN(0001)", "coincidence interface of Ir(111) with N-terminated wurtzite AlN(000-1)", "coincidence interface of Ir(111) with O-terminated α-quartz SiO2(0001)", "coincidence interface of Ir(111) with Si-terminated 3C-SiC(111)", "coincidence interface of Ir(111) with Ta-terminated WC-type TaN(0001)", "coincidence interface of Ir(111) with Ti-terminated TiN(111)", "coincidence interface of Ir(111) with TiN(001)", "coincidence interface of Ir(111) with bcc Ta(110)", "coincidence interface of Ir(111) with β-Si3N4(0001)"], "about": "r²SCAN forms and saddles in the DFT code, from a learned potential's search, with the other methods as single points on those structures, scaled to their own lattices. They're at 0 K, with one defect in a small periodic cell. Each activation energy counts from the lowest state in its own cell, so an interface that binds the mover can have a higher one than the crystal and still carry more. H, B, C, N and O were made to travel only as interstitials. Guests weren't tried inside the liner or cap. This sort missed its lab check, of activation energies along wires' interfaces. Differences between liners or caps were off by 0.39 eV, or 128% of their measured size. Real liners and caps are often amorphous, and ours are crystals."}, {"for": ["coincidence interface of Ir(111) with two sheets of graphene"], "about": "r²SCAN+rVV10 forms and saddles in the DFT code, from a learned potential's search, with the other methods as single points on those structures, scaled to their own lattices. They're at 0 K, with one defect in a small periodic cell. Each activation energy counts from the lowest state in its own cell, so an interface that binds the mover can have a higher one than the crystal and still carry more. H, B, C, N and O were made to travel only as interstitials. Guests weren't tried inside the liner or cap. This sort missed its lab check, of activation energies along wires' interfaces. Differences between liners or caps were off by 0.39 eV, or 128% of their measured size. Real liners and caps are often amorphous, and ours are crystals."}], "members": [{"member": "coherent interface of Ir(111) with Ru(0001)", "r²SCAN": 0.0, "PBEsol": -0.03, "RPBE": 0.01}, {"member": "coincidence interface of Ir(111) with Al-terminated α-Al2O3(0001)", "r²SCAN": -3.32, "PBEsol": -2.98, "RPBE": -3.06}, {"member": "coincidence interface of Ir(111) with N-terminated TiN(111)", "r²SCAN": -5.62, "PBEsol": -5.34, "RPBE": -4.99}, {"member": "coincidence interface of Ir(111) with N-terminated WC-type TaN(0001)", "note": "For Th as an interstitial, or on a site beside an interstitial Ir atom, at the interface: its highest hop along [-101] moves 4 atoms at once, by 9.2 Å in all, in a cell only 10.9 Å wide, so its barrier may depend on that width.", "r²SCAN": -5.76, "PBEsol": -5.47, "RPBE": -5.12}, {"member": "coincidence interface of Ir(111) with N-terminated wurtzite AlN(000-1)", "note": "For Th as an interstitial, or on a site beside an interstitial Ir atom, at the interface: its highest hop along [-101] moves 5 atoms at once, by 9.6 Å in all, in a cell only 9.4 Å wide, so its barrier may depend on that width.", "r²SCAN": -4.67, "PBEsol": -4.35, "RPBE": -4.15}, {"member": "coincidence interface of Ir(111) with O-terminated α-quartz SiO2(0001)", "note": "For Th in place of Ir, with one Ir vacancy, at the interface: in its lowest form the two sides have sheared by 0.4 Å, which one defect couldn't do to a wide interface, so its energy depends on the cell's coverage. For Th as an interstitial, or on a site beside an interstitial Ir atom, at the interface: at its highest point in either direction the two sides have sheared by 0.4 Å, which one defect couldn't do to a wide interface, so that barrier may depend on the cell's width. For Th as an interstitial, or on a site beside an interstitial Ir atom, at the interface: the host can rebuild around it into a structure that is 1.71 eV lower in r²SCAN, at the relaxations' settings. That was set aside, so its forms here are only metastable, and a route through rebuilt ones might have a lower top. For Th as an interstitial, or on a site beside an interstitial Ir atom, at the interface: it probably lies lower just beyond the searched zone, so it may not stay at the interface.", "r²SCAN": -8.01, "PBEsol": -7.48, "RPBE": -7.18}, {"member": "coincidence interface of Ir(111) with Si-terminated 3C-SiC(111)", "r²SCAN": -1.76, "PBEsol": -1.79, "RPBE": -1.65}, {"member": "coincidence interface of Ir(111) with Ta-terminated WC-type TaN(0001)", "r²SCAN": -0.67, "PBEsol": -0.68, "RPBE": -0.63}, {"member": "coincidence interface of Ir(111) with Ti-terminated TiN(111)", "r²SCAN": -0.7, "PBEsol": -0.72, "RPBE": -0.63}, {"member": "coincidence interface of Ir(111) with TiN(001)", "r²SCAN": -1.75, "PBEsol": -1.99, "RPBE": -1.79}, {"member": "coincidence interface of Ir(111) with bcc Ta(110)", "note": "For Th in place of Ir, with one Ir vacancy, at the interface: its highest hop along [-101] moves 4 atoms at once, by 7.0 Å in all, in a cell only 8.2 Å wide, so its barrier may depend on that width.", "r²SCAN": -0.78, "PBEsol": -0.73, "RPBE": -0.65}, {"member": "coincidence interface of Ir(111) with two sheets of graphene", "note": "For Th on a site, at the interface: in RPBE+D4, the program warns that its dispersion energy at its lowest form may not compare with other structures'. For Th in place of Ir, with one Ir vacancy, at the interface: in RPBE+D4, the program warns that its dispersion energy at its lowest form may not compare with other structures'. For Th in place of Ir, with one Ir vacancy, at the interface: in RPBE+D4, the program warns that its dispersion energy at its highest point along [-101] may not compare with other structures'. For Th as an interstitial, or on a site beside an interstitial Ir atom, at the interface: in RPBE+D4, the program warns that its dispersion energy at its lowest form may not compare with other structures'.", "r²SCAN+rVV10": -5.02, "rev-vdW-DF2": -4.51, "RPBE+D4": -4.61}, {"member": "coincidence interface of Ir(111) with β-Si3N4(0001)", "note": "For Th in place of Ir, with one Ir vacancy, at the interface: the host can rebuild around it into a structure that is 0.39 eV lower in r²SCAN, at the relaxations' settings. That was set aside, so its forms here are only metastable, and a route through rebuilt ones might have a lower top.", "r²SCAN": -6.0, "PBEsol": -5.78, "RPBE": -5.2}], "agreement": {"margin": 0.05, "all methods": {"on_each_member's_sign": {"agree": 12, "disagree": 0, "too_close_to_tell": 1}, "on_each_pair's_order": {"agree": 62, "disagree": 0, "too_close_to_tell": 4}}, "PBEsol against r²SCAN": {"on_each_member's_sign": {"agree": 11, "disagree": 0, "too_close_to_tell": 1}, "on_each_pair's_order": {"agree": 62, "disagree": 0, "too_close_to_tell": 4}, "mean_difference": 0.142, "mean_absolute_difference_as_percent_of_the_mean_size": 6.0, "mean_absolute_difference_in_changes_between_members_as_percent_of_their_mean_size": 8.2}, "RPBE against r²SCAN": {"on_each_member's_sign": {"agree": 11, "disagree": 0, "too_close_to_tell": 1}, "on_each_pair's_order": {"agree": 62, "disagree": 0, "too_close_to_tell": 4}, "mean_difference": 0.333, "mean_absolute_difference_as_percent_of_the_mean_size": 10.5, "mean_absolute_difference_in_changes_between_members_as_percent_of_their_mean_size": 12.2}}}, {"quantity": "activation energy in the easiest direction less the perfect crystal's, in eV", "methods_and_checks": [{"for": ["coherent interface of Ir(111) with Ru(0001)", "coincidence interface of Ir(111) with Al-terminated α-Al2O3(0001)", "coincidence interface of Ir(111) with N-terminated TiN(111)", "coincidence interface of Ir(111) with N-terminated WC-type TaN(0001)", "coincidence interface of Ir(111) with N-terminated wurtzite AlN(000-1)", "coincidence interface of Ir(111) with O-terminated α-quartz SiO2(0001)", "coincidence interface of Ir(111) with Si-terminated 3C-SiC(111)", "coincidence interface of Ir(111) with Ta-terminated WC-type TaN(0001)", "coincidence interface of Ir(111) with Ti-terminated TiN(111)", "coincidence interface of Ir(111) with TiN(001)", "coincidence interface of Ir(111) with bcc Ta(110)", "coincidence interface of Ir(111) with β-Si3N4(0001)"], "about": "r²SCAN forms and saddles in the DFT code, from a learned potential's search, with the other methods as single points on those structures, scaled to their own lattices. They're at 0 K, with one defect in a small periodic cell. Each activation energy counts from the lowest state in its own cell, so an interface that binds the mover can have a higher one than the crystal and still carry more. H, B, C, N and O were made to travel only as interstitials. Guests weren't tried inside the liner or cap. This sort missed its lab check, of activation energies along wires' interfaces. Differences between liners or caps were off by 0.39 eV, or 128% of their measured size. Real liners and caps are often amorphous, and ours are crystals."}, {"for": ["coincidence interface of Ir(111) with two sheets of graphene"], "about": "r²SCAN+rVV10 forms and saddles in the DFT code, from a learned potential's search, with the other methods as single points on those structures, scaled to their own lattices. They're at 0 K, with one defect in a small periodic cell. Each activation energy counts from the lowest state in its own cell, so an interface that binds the mover can have a higher one than the crystal and still carry more. H, B, C, N and O were made to travel only as interstitials. Guests weren't tried inside the liner or cap. This sort missed its lab check, of activation energies along wires' interfaces. Differences between liners or caps were off by 0.39 eV, or 128% of their measured size. Real liners and caps are often amorphous, and ours are crystals."}], "members": [{"member": "coherent interface of Ir(111) with Ru(0001)", "r²SCAN": 0.05, "PBEsol": 0.07, "RPBE": 0.04}, {"member": "coincidence interface of Ir(111) with Al-terminated α-Al2O3(0001)", "r²SCAN": -0.13, "PBEsol": -0.2, "RPBE": -0.14}, {"member": "coincidence interface of Ir(111) with N-terminated TiN(111)", "r²SCAN": 0.56, "RPBE": 0.38}, {"member": "coincidence interface of Ir(111) with N-terminated WC-type TaN(0001)", "note": "For Th as an interstitial, or on a site beside an interstitial Ir atom, at the interface: its highest hop along [-101] moves 4 atoms at once, by 9.2 Å in all, in a cell only 10.9 Å wide, so its barrier may depend on that width.", "r²SCAN": 1.08, "PBEsol": 0.47, "RPBE": 0.95}, {"member": "coincidence interface of Ir(111) with N-terminated wurtzite AlN(000-1)", "note": "For Th as an interstitial, or on a site beside an interstitial Ir atom, at the interface: its highest hop along [-101] moves 5 atoms at once, by 9.6 Å in all, in a cell only 9.4 Å wide, so its barrier may depend on that width.", "r²SCAN": 0.13, "PBEsol": -0.64, "RPBE": 0.07}, {"member": "coincidence interface of Ir(111) with O-terminated α-quartz SiO2(0001)", "note": "For Th in place of Ir, with one Ir vacancy, at the interface: in its lowest form the two sides have sheared by 0.4 Å, which one defect couldn't do to a wide interface, so its energy depends on the cell's coverage. For Th as an interstitial, or on a site beside an interstitial Ir atom, at the interface: at its highest point in either direction the two sides have sheared by 0.4 Å, which one defect couldn't do to a wide interface, so that barrier may depend on the cell's width. For Th as an interstitial, or on a site beside an interstitial Ir atom, at the interface: the host can rebuild around it into a structure that is 1.71 eV lower in r²SCAN, at the relaxations' settings. That was set aside, so its forms here are only metastable, and a route through rebuilt ones might have a lower top. For Th as an interstitial, or on a site beside an interstitial Ir atom, at the interface: it probably lies lower just beyond the searched zone, so it may not stay at the interface.", "r²SCAN": 0.87, "PBEsol": 0.74, "RPBE": 0.99}, {"member": "coincidence interface of Ir(111) with Si-terminated 3C-SiC(111)", "r²SCAN": 0.62, "PBEsol": 0.87, "RPBE": 0.65}, {"member": "coincidence interface of Ir(111) with Ta-terminated WC-type TaN(0001)", "r²SCAN": -0.33, "PBEsol": -0.43, "RPBE": -0.35}, {"member": "coincidence interface of Ir(111) with Ti-terminated TiN(111)", "r²SCAN": -0.2, "PBEsol": -0.23, "RPBE": -0.21}, {"member": "coincidence interface of Ir(111) with TiN(001)", "r²SCAN": 0.26, "PBEsol": -0.06, "RPBE": 0.24}, {"member": "coincidence interface of Ir(111) with bcc Ta(110)", "note": "For Th in place of Ir, with one Ir vacancy, at the interface: its highest hop along [-101] moves 4 atoms at once, by 7.0 Å in all, in a cell only 8.2 Å wide, so its barrier may depend on that width.", "r²SCAN": -0.62, "PBEsol": -0.83, "RPBE": -0.72}, {"member": "coincidence interface of Ir(111) with two sheets of graphene", "note": "For Th on a site, at the interface: in RPBE+D4, the program warns that its dispersion energy at its lowest form may not compare with other structures'. For Th in place of Ir, with one Ir vacancy, at the interface: in RPBE+D4, the program warns that its dispersion energy at its lowest form may not compare with other structures'. For Th in place of Ir, with one Ir vacancy, at the interface: in RPBE+D4, the program warns that its dispersion energy at its highest point along [-101] may not compare with other structures'. For Th as an interstitial, or on a site beside an interstitial Ir atom, at the interface: in RPBE+D4, the program warns that its dispersion energy at its lowest form may not compare with other structures'.", "r²SCAN+rVV10": 0.26, "rev-vdW-DF2": 0.21, "RPBE+D4": -0.07}, {"member": "coincidence interface of Ir(111) with β-Si3N4(0001)", "note": "For Th in place of Ir, with one Ir vacancy, at the interface: the host can rebuild around it into a structure that is 0.39 eV lower in r²SCAN, at the relaxations' settings. That was set aside, so its forms here are only metastable, and a route through rebuilt ones might have a lower top.", "r²SCAN": 3.27, "PBEsol": 3.14, "RPBE": 2.71}]}, {"quantity": "activation energy of that mover's dilute flux in the easiest direction less the perfect crystal's, in eV (with the segregation energy counted)", "methods_and_checks": [{"for": ["coherent interface of Ir(111) with Ru(0001)", "coincidence interface of Ir(111) with Al-terminated α-Al2O3(0001)", "coincidence interface of Ir(111) with N-terminated TiN(111)", "coincidence interface of Ir(111) with N-terminated WC-type TaN(0001)", "coincidence interface of Ir(111) with N-terminated wurtzite AlN(000-1)", "coincidence interface of Ir(111) with O-terminated α-quartz SiO2(0001)", "coincidence interface of Ir(111) with Si-terminated 3C-SiC(111)", "coincidence interface of Ir(111) with Ta-terminated WC-type TaN(0001)", "coincidence interface of Ir(111) with Ti-terminated TiN(111)", "coincidence interface of Ir(111) with TiN(001)", "coincidence interface of Ir(111) with bcc Ta(110)", "coincidence interface of Ir(111) with β-Si3N4(0001)"], "about": "r²SCAN forms and saddles in the DFT code, from a learned potential's search, with the other methods as single points on those structures, scaled to their own lattices. They're at 0 K, with one defect in a small periodic cell. Each activation energy counts from the lowest state in its own cell, so an interface that binds the mover can have a higher one than the crystal and still carry more. H, B, C, N and O were made to travel only as interstitials. Guests weren't tried inside the liner or cap. This sort missed its lab check, of activation energies along wires' interfaces. Differences between liners or caps were off by 0.39 eV, or 128% of their measured size. Real liners and caps are often amorphous, and ours are crystals."}, {"for": ["coincidence interface of Ir(111) with two sheets of graphene"], "about": "r²SCAN+rVV10 forms and saddles in the DFT code, from a learned potential's search, with the other methods as single points on those structures, scaled to their own lattices. They're at 0 K, with one defect in a small periodic cell. Each activation energy counts from the lowest state in its own cell, so an interface that binds the mover can have a higher one than the crystal and still carry more. H, B, C, N and O were made to travel only as interstitials. Guests weren't tried inside the liner or cap. This sort missed its lab check, of activation energies along wires' interfaces. Differences between liners or caps were off by 0.39 eV, or 128% of their measured size. Real liners and caps are often amorphous, and ours are crystals."}], "members": [{"member": "coherent interface of Ir(111) with Ru(0001)", "r²SCAN": 0.06, "PBEsol": 0.04, "RPBE": 0.06}, {"member": "coincidence interface of Ir(111) with Al-terminated α-Al2O3(0001)", "r²SCAN": -3.45, "PBEsol": -3.18, "RPBE": -3.2}, {"member": "coincidence interface of Ir(111) with N-terminated TiN(111)", "r²SCAN": -5.06, "PBEsol": -5.66, "RPBE": -4.61}, {"member": "coincidence interface of Ir(111) with N-terminated WC-type TaN(0001)", "note": "For Th as an interstitial, or on a site beside an interstitial Ir atom, at the interface: its highest hop along [-101] moves 4 atoms at once, by 9.2 Å in all, in a cell only 10.9 Å wide, so its barrier may depend on that width.", "r²SCAN": -4.68, "PBEsol": -4.99, "RPBE": -4.17}, {"member": "coincidence interface of Ir(111) with N-terminated wurtzite AlN(000-1)", "note": "For Th as an interstitial, or on a site beside an interstitial Ir atom, at the interface: its highest hop along [-101] moves 5 atoms at once, by 9.6 Å in all, in a cell only 9.4 Å wide, so its barrier may depend on that width.", "r²SCAN": -4.53, "PBEsol": -4.99, "RPBE": -4.08}, {"member": "coincidence interface of Ir(111) with O-terminated α-quartz SiO2(0001)", "note": "For Th in place of Ir, with one Ir vacancy, at the interface: in its lowest form the two sides have sheared by 0.4 Å, which one defect couldn't do to a wide interface, so its energy depends on the cell's coverage. For Th as an interstitial, or on a site beside an interstitial Ir atom, at the interface: at its highest point in either direction the two sides have sheared by 0.4 Å, which one defect couldn't do to a wide interface, so that barrier may depend on the cell's width. For Th as an interstitial, or on a site beside an interstitial Ir atom, at the interface: the host can rebuild around it into a structure that is 1.71 eV lower in r²SCAN, at the relaxations' settings. That was set aside, so its forms here are only metastable, and a route through rebuilt ones might have a lower top. For Th as an interstitial, or on a site beside an interstitial Ir atom, at the interface: it probably lies lower just beyond the searched zone, so it may not stay at the interface.", "r²SCAN": -7.14, "PBEsol": -6.74, "RPBE": -6.19}, {"member": "coincidence interface of Ir(111) with Si-terminated 3C-SiC(111)", "r²SCAN": -1.13, "PBEsol": -0.92, "RPBE": -1.0}, {"member": "coincidence interface of Ir(111) with Ta-terminated WC-type TaN(0001)", "r²SCAN": -1.0, "PBEsol": -1.11, "RPBE": -0.98}, {"member": "coincidence interface of Ir(111) with Ti-terminated TiN(111)", "r²SCAN": -0.9, "PBEsol": -0.95, "RPBE": -0.84}, {"member": "coincidence interface of Ir(111) with TiN(001)", "r²SCAN": -1.49, "PBEsol": -2.05, "RPBE": -1.55}, {"member": "coincidence interface of Ir(111) with bcc Ta(110)", "note": "For Th in place of Ir, with one Ir vacancy, at the interface: its highest hop along [-101] moves 4 atoms at once, by 7.0 Å in all, in a cell only 8.2 Å wide, so its barrier may depend on that width.", "r²SCAN": -1.39, "PBEsol": -1.57, "RPBE": -1.37}, {"member": "coincidence interface of Ir(111) with two sheets of graphene", "note": "For Th on a site, at the interface: in RPBE+D4, the program warns that its dispersion energy at its lowest form may not compare with other structures'. For Th in place of Ir, with one Ir vacancy, at the interface: in RPBE+D4, the program warns that its dispersion energy at its lowest form may not compare with other structures'. For Th in place of Ir, with one Ir vacancy, at the interface: in RPBE+D4, the program warns that its dispersion energy at its highest point along [-101] may not compare with other structures'. For Th as an interstitial, or on a site beside an interstitial Ir atom, at the interface: in RPBE+D4, the program warns that its dispersion energy at its lowest form may not compare with other structures'.", "r²SCAN+rVV10": -4.76, "rev-vdW-DF2": -4.29, "RPBE+D4": -4.68}, {"member": "coincidence interface of Ir(111) with β-Si3N4(0001)", "note": "For Th in place of Ir, with one Ir vacancy, at the interface: the host can rebuild around it into a structure that is 0.39 eV lower in r²SCAN, at the relaxations' settings. That was set aside, so its forms here are only metastable, and a route through rebuilt ones might have a lower top.", "r²SCAN": -2.73, "PBEsol": -2.65, "RPBE": -2.49}], "agreement": {"margin": 0.05, "all methods": {"on_each_member's_sign": {"agree": 12, "disagree": 0, "too_close_to_tell": 1}, "on_each_pair's_order": {"agree": 63, "disagree": 1, "too_close_to_tell": 2}}, "PBEsol against r²SCAN": {"on_each_member's_sign": {"agree": 11, "disagree": 0, "too_close_to_tell": 1}, "on_each_pair's_order": {"agree": 63, "disagree": 1, "too_close_to_tell": 2}, "mean_difference": -0.111, "mean_absolute_difference_as_percent_of_the_mean_size": 9.7, "mean_absolute_difference_in_changes_between_members_as_percent_of_their_mean_size": 15.4}, "RPBE against r²SCAN": {"on_each_member's_sign": {"agree": 12, "disagree": 0}, "on_each_pair's_order": {"agree": 65, "disagree": 0, "too_close_to_tell": 1}, "mean_difference": 0.252, "mean_absolute_difference_as_percent_of_the_mean_size": 9.4, "mean_absolute_difference_in_changes_between_members_as_percent_of_their_mean_size": 12.9}}}]}